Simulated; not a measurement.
{"material": "amorphous Si₁₅Se₈₅", "family": "chalcogenide glasses", "design": {"Ge": 0, "As": 0, "Sb": 0, "Si": 15, "Ga": 0, "chalcogens": {"Se": 100}}, "nominal_atomic_percent": {"Si": 15, "Se": 85.0}, "method": "One small cell of this glass, which a learned potential quenched from the melt. r²SCAN-D3 in the DFT code relaxed the atoms without spin, in a cell whose volume the potential had set, and HSE06 was run on the result. A gap lies between a cell's highest filled and lowest empty levels at Γ. The gap without tail states leaves about four orbitals per hundred atoms out of each band. The formation energy is from the elements' crystals, with no correction. The quench is many orders of magnitude faster than any real melt's, and the glass has no hydrogen or pores, so a deposited film may be denser or lighter. This composition may crystallise or unmix when it is really melted. In tests r²SCAN-D3 lowered the potential's resting cells by 20 to 75 meV/atom, so the potential's structures are approximate.", "check_against_measurements": "None of these values has been checked against measurements.", "atoms_in_the_cell": {"Se": 68, "Si": 12}, "shows_crystalline_order": false, "formation_energy_ev_per_atom": -0.114, "r2scan_gap_ev": 1.33, "r2scan_gap_without_tail_states_ev": 1.76, "hse06_gap_ev": 1.969, "hse06_gap_without_tail_states_ev": 2.402, "relaxation": {"converged": true, "steps": 38, "energy_change_ev": -4.259, "largest_force_left_ev_per_angstrom": 0.039}, "structure_from_the_learned_potential": {"cubic_cell_side_angstrom": 13.752, "positions_angstrom": {"Se": [[13.17, 9.843, 11.13], [8.302, 1.133, 8.198], [12.637, 8.96, 1.291], [10.839, 10.08, 11.399], [12.89, 1.243, 5.023], [1.449, 0.661, 11.651], [12.288, 12.529, 1.126], [3.313, 3.582, 10.348], [2.423, 3.431, 5.04], [9.024, 4.892, 9.819], [1.206, 11.024, 8.373], [11.219, 3.495, 13.572], [9.823, 9.564, 7.062], [1.608, 11.482, 0.35], [1.026, 7.062, 8.28], [8.81, 10.196, 1.273], [12.012, 8.878, 7.584], [10.924, 4.237, 8.614], [1.939, 9.975, 3.753], [3.944, 7.04, 4.993], [10.454, 12.026, 10.173], [10.382, 1.604, 12.438], [11.928, 10.753, 2.631], [9.221, 7.239, 9.783], [11.618, 0.572, 6.897], [2.084, 13.728, 3.237], [9.834, 13.087, 3.813], [7.174, 9.393, 13.511], [6.854, 10.902, 10.127], [8.249, 5.869, 13.496], [6.751, 11.431, 12.425], [9.713, 4.671, 3.022], [0.624, 4.951, 5.257], [5.298, 4.525, 13.159], [12.519, 13.117, 10.541], [1.63, 4.816, 13.349], [6.458, 5.191, 2.955], [0.391, 4.908, 7.598], [4.934, 11.695, 2.079], [13.195, 10.756, 6.772], [10.158, 4.001, 6.371], [4.652, 8.461, 8.252], [0.355, 13.012, 4.698], [1.463, 6.748, 10.593], [6.898, 3.015, 8.07], [11.78, 5.743, 2.619], [11.777, 1.593, 10.542], [13.223, 7.509, 11.582], [1.07, 3.798, 1.695], [10.383, 0.08, 1.636], [5.496, 7.706, 11.497], [3.118, 1.26, 13.268], [5.005, 6.472, 9.496], [5.606, 10.142, 3.731], [1.804, 1.152, 7.924], [3.877, 7.547, 1.509], [10.315, 7.03, 13.101], [7.842, 2.35, 0.919], [8.599, 7.636, 7.551], [3.084, 10.622, 10.91], [3.149, 11.403, 7.091], [4.631, 0.07, 9.73], [8.664, 1.255, 4.501], [3.037, 9.846, 13.169], [4.456, 2.198, 2.325], [5.081, 0.321, 5.996], [5.241, 2.629, 6.426], [9.082, 8.337, 2.696]], "Si": [[2.662, 11.663, 2.396], [5.99, 3.59, 1.376], [3.016, 3.912, 2.873], [3.832, 8.73, 3.473], [5.008, 9.565, 10.232], [3.638, 13.559, 7.699], [9.264, 4.133, 0.838], [4.284, 5.897, 3.041], [9.704, 1.75, 6.486], [10.862, 7.526, 1.523], [3.329, 3.447, 12.641], [2.791, 1.388, 9.963]]}}, "structure_relaxed_by_dft": {"cubic_cell_side_angstrom": 13.752, "positions_angstrom": {"Se": [[13.009, 8.753, 11.521], [9.263, 1.432, 8.227], [12.767, 9.226, 1.081], [10.942, 9.784, 11.096], [12.244, 0.734, 4.468], [1.584, 1.131, 12.056], [11.189, 12.298, 2.315], [3.808, 3.678, 10.493], [2.579, 3.183, 4.985], [9.309, 5.445, 9.922], [0.171, 11.493, 8.348], [11.681, 2.948, 13.32], [9.604, 9.839, 7.329], [1.618, 11.699, 0.651], [0.953, 7.331, 7.19], [8.958, 9.948, 0.736], [11.725, 8.665, 7.072], [10.692, 5.516, 8.094], [2.07, 9.642, 3.939], [4.41, 6.849, 5.109], [11.288, 11.625, 9.696], [10.631, 2.437, 11.216], [12.464, 10.478, 3.064], [8.246, 7.628, 10.019], [12.212, 2.364, 6.285], [2.133, 13.548, 3.504], [8.832, 13.226, 5.211], [7.017, 8.92, 13.53], [6.446, 10.712, 10.329], [8.833, 5.543, 13.394], [6.084, 10.844, 12.678], [10.699, 4.231, 2.759], [0.846, 4.826, 4.449], [5.606, 4.562, 13.52], [12.499, 12.939, 11.308], [1.939, 4.691, 13.438], [6.981, 5.159, 3.051], [13.6, 5.361, 6.44], [4.874, 11.427, 2.173], [12.834, 10.585, 6.407], [9.291, 4.792, 6.297], [3.877, 9.138, 8.101], [0.364, 13.25, 5.094], [1.387, 6.639, 9.38], [7.073, 2.255, 8.718], [12.265, 6.008, 2.453], [12.425, 1.273, 10.289], [13.088, 6.606, 10.469], [1.637, 3.534, 1.714], [8.953, 12.191, 3.145], [4.384, 7.677, 11.225], [3.577, 1.246, 13.352], [4.645, 6.966, 8.946], [5.734, 10.072, 3.911], [1.647, 1.527, 8.246], [4.07, 7.376, 1.659], [10.707, 6.923, 12.903], [8.304, 2.199, 0.971], [8.0, 8.209, 7.784], [2.779, 11.127, 11.193], [2.417, 11.609, 7.311], [4.377, 0.007, 9.855], [8.835, 1.779, 4.567], [2.151, 9.797, 13.07], [5.08, 2.006, 2.576], [4.745, 0.285, 6.193], [5.699, 2.366, 6.888], [9.327, 8.39, 2.43]], "Si": [[2.631, 11.451, 2.671], [6.511, 3.474, 1.583], [3.55, 3.689, 2.991], [4.069, 8.543, 3.619], [4.365, 9.755, 10.256], [3.245, 13.679, 7.878], [9.91, 3.808, 0.658], [4.752, 5.743, 3.11], [9.93, 2.614, 6.379], [11.142, 7.613, 1.302], [3.74, 3.452, 12.769], [2.814, 1.622, 10.203]]}}, "run_times": ["a learned potential's quench at 0.5 K/ps in LAMMPS, 4 melts to a run, 4 runs (400 atoms): 3,991 to 6,416 s each on 4 vCPUs (AMD EPYC).", "a learned potential's quench of 6 small cells in LAMMPS (80 atoms): 275 s on 4 vCPUs (AMD EPYC).", "r²SCAN-D3 relaxation, 6 runs (80 atoms): 206 to 676 s each on 16 vCPUs (AMD EPYC, Intel Xeon).", "r²SCAN-D3 single point, 6 runs (80 atoms): 11 to 29 s each on 16 vCPUs (AMD EPYC, Intel Xeon).", "HSE06 single point, 6 runs (80 atoms): 35 to 55 s each on 16 vCPUs (AMD EPYC, Intel Xeon)."]}